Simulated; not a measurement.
{"material": "amorphous Ge₃₁Si₁₁Sb₁₀S₄₈", "family": "chalcogenide glasses", "design": {"Ge": 31, "As": 0, "Sb": 10, "Si": 11, "Ga": 0, "chalcogens": {"S": 100}}, "nominal_atomic_percent": {"Ge": 31, "Si": 11, "Sb": 10, "S": 48.0}, "method": "One small cell of this glass, which a learned potential quenched from the melt. r²SCAN-D3 in the DFT code relaxed the atoms without spin, in a cell whose volume the potential had set, and HSE06 was run on the result. A gap lies between a cell's highest filled and lowest empty levels at Γ. The gap without tail states leaves about four orbitals per hundred atoms out of each band. The formation energy is from the elements' crystals, with no correction. The quench is many orders of magnitude faster than any real melt's, and the glass has no hydrogen or pores, so a deposited film may be denser or lighter. This composition may crystallise or unmix when it is really melted. In tests r²SCAN-D3 lowered the potential's resting cells by 20 to 75 meV/atom, so the potential's structures are approximate.", "check_against_measurements": "None of these values has been checked against measurements.", "atoms_in_the_cell": {"Ge": 25, "S": 39, "Sb": 8, "Si": 9}, "shows_crystalline_order": false, "formation_energy_ev_per_atom": -0.266, "r2scan_gap_ev": 0.966, "r2scan_gap_without_tail_states_ev": 1.648, "hse06_gap_ev": 1.289, "hse06_gap_without_tail_states_ev": 2.048, "relaxation": {"converged": true, "steps": 11, "energy_change_ev": -2.36, "largest_force_left_ev_per_angstrom": 0.038}, "structure_from_the_learned_potential": {"cubic_cell_side_angstrom": 12.938, "positions_angstrom": {"Ge": [[11.33, 7.498, 12.22], [7.492, 6.965, 10.909], [9.593, 12.746, 10.512], [10.361, 6.631, 8.666], [2.528, 8.312, 9.993], [4.05, 11.767, 9.584], [0.669, 3.266, 7.589], [10.469, 0.935, 8.154], [12.45, 2.86, 10.839], [8.519, 1.328, 6.569], [9.31, 3.274, 12.256], [5.924, 4.974, 4.766], [5.85, 5.088, 10.246], [7.16, 0.452, 0.965], [7.135, 8.855, 9.246], [0.138, 4.548, 2.147], [6.247, 10.876, 10.452], [9.569, 9.026, 9.213], [11.65, 6.624, 1.702], [7.148, 1.225, 3.405], [6.619, 11.14, 0.016], [11.752, 2.292, 4.147], [7.778, 6.167, 6.132], [9.322, 9.137, 5.671], [12.258, 10.584, 3.757]], "S": [[9.903, 10.396, 3.909], [7.168, 7.629, 0.08], [11.521, 2.673, 1.67], [0.372, 5.593, 7.45], [0.16, 10.613, 9.072], [11.392, 3.036, 8.65], [4.871, 4.887, 12.353], [0.276, 0.682, 10.332], [12.777, 8.111, 3.123], [12.835, 4.323, 4.401], [7.516, 12.568, 9.633], [8.41, 5.421, 8.142], [12.825, 9.668, 5.849], [0.694, 7.097, 10.708], [5.346, 1.612, 0.192], [4.015, 1.027, 9.076], [4.833, 10.555, 1.327], [5.992, 6.548, 3.047], [9.075, 0.866, 12.698], [0.7, 0.917, 3.609], [1.509, 9.474, 0.686], [2.699, 6.315, 1.991], [12.159, 0.122, 6.762], [2.876, 11.868, 11.654], [12.622, 12.391, 0.591], [4.132, 8.51, 11.608], [3.354, 6.517, 8.892], [5.331, 12.123, 6.505], [9.82, 6.18, 11.023], [3.69, 2.165, 5.898], [1.664, 3.68, 9.87], [7.338, 3.209, 10.777], [9.689, 6.437, 2.828], [3.889, 5.876, 5.455], [9.947, 10.652, 7.523], [6.731, 2.409, 7.491], [3.238, 8.909, 3.833], [7.856, 3.916, 1.066], [1.796, 1.905, 0.347]], "Sb": [[10.32, 6.649, 5.198], [6.766, 8.622, 6.544], [4.819, 2.596, 3.73], [7.441, 12.187, 5.208], [8.886, 2.998, 4.519], [8.626, 9.48, 0.676], [2.407, 10.231, 8.097], [10.469, 10.124, 11.456]], "Si": [[5.039, 1.16, 7.209], [12.082, 11.021, 7.274], [6.322, 3.415, 12.667], [4.005, 6.906, 3.633], [0.202, 1.253, 1.612], [3.386, 10.068, 12.825], [1.124, 0.219, 12.171], [1.435, 5.708, 9.248], [1.849, 8.225, 2.379]]}}, "structure_relaxed_by_dft": {"cubic_cell_side_angstrom": 12.938, "positions_angstrom": {"Ge": [[11.416, 6.886, 12.124], [7.181, 6.771, 10.836], [9.625, 12.426, 10.627], [10.39, 6.211, 8.911], [2.835, 8.528, 9.705], [4.191, 11.962, 9.408], [0.692, 3.47, 7.519], [10.401, 1.137, 8.557], [12.631, 3.225, 10.82], [8.563, 1.39, 6.801], [9.155, 3.264, 12.289], [6.009, 5.137, 4.789], [5.725, 4.768, 10.08], [7.232, 0.273, 0.969], [7.277, 8.854, 9.372], [0.385, 4.481, 2.289], [6.379, 11.001, 10.414], [9.727, 8.729, 9.422], [11.602, 6.388, 1.761], [7.292, 1.055, 3.502], [6.763, 10.966, 0.008], [11.483, 2.408, 3.855], [7.715, 6.257, 6.3], [9.346, 9.086, 5.86], [11.997, 10.515, 3.555]], "S": [[9.727, 10.433, 4.091], [6.962, 7.356, 0.055], [11.527, 2.783, 1.541], [0.662, 5.782, 7.177], [0.333, 10.8, 8.981], [11.325, 3.269, 8.768], [4.549, 4.448, 12.152], [0.505, 1.055, 10.246], [12.775, 7.986, 3.125], [12.622, 4.169, 4.543], [7.616, 12.656, 9.559], [8.32, 5.259, 8.188], [0.04, 10.118, 5.676], [0.908, 7.528, 10.294], [5.347, 1.264, 0.198], [3.988, 1.25, 9.033], [4.867, 10.589, 1.283], [6.086, 6.845, 3.224], [9.144, 0.776, 12.789], [12.924, 0.646, 3.606], [1.513, 9.678, 0.819], [2.843, 6.501, 1.895], [11.786, 0.287, 6.858], [2.725, 11.858, 11.529], [12.468, 12.442, 0.287], [4.19, 8.772, 11.492], [3.702, 6.713, 8.718], [5.335, 12.206, 6.703], [9.446, 5.983, 11.113], [3.748, 2.185, 5.632], [1.783, 4.008, 9.73], [7.269, 2.996, 10.78], [9.686, 6.503, 2.968], [3.84, 5.708, 5.315], [10.077, 10.417, 7.749], [6.687, 2.594, 7.285], [3.127, 8.933, 4.009], [7.592, 3.796, 1.078], [1.817, 1.782, 0.6]], "Sb": [[10.233, 6.512, 5.355], [6.757, 8.776, 6.714], [5.141, 2.773, 3.641], [7.542, 12.14, 5.567], [8.986, 2.851, 4.593], [8.527, 9.088, 0.749], [2.518, 10.452, 7.888], [10.667, 9.514, 11.823]], "Si": [[5.003, 1.326, 7.128], [12.081, 11.163, 7.251], [6.123, 3.169, 12.61], [4.029, 7.001, 3.658], [0.008, 1.147, 1.544], [3.361, 10.189, 12.831], [1.135, 0.348, 12.094], [1.685, 6.007, 8.99], [1.853, 8.291, 2.426]]}}, "run_times": ["a learned potential's quench at 0.5 K/ps in LAMMPS, 4 melts to a run, 4 runs (400 atoms): 6,923 to 10,221 s each on 4 vCPUs (AMD EPYC).", "a learned potential's quench of 6 small cells in LAMMPS (81 atoms): 407 s on 4 vCPUs (AMD EPYC).", "r²SCAN-D3 relaxation, 6 runs (80 to 81 atoms): 52 to 307 s each on 16 vCPUs (AMD EPYC, Intel Xeon).", "r²SCAN-D3 single point, 6 runs (80 to 81 atoms): 10 to 23 s each on 16 vCPUs (Intel Xeon).", "HSE06 single point, 6 runs (80 to 81 atoms): 16 to 53 s each on 16 vCPUs (AMD EPYC, Intel Xeon)."]}